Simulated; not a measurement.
{"formula": "Ba3Y2MoO9", "space_group": "P-3m1", "property": "band gap", "method": {"name": "HSE06, without phonons or spin–orbit coupling, but for the values that name the coupling", "program": "dft", "known_error": "In our tests on 25 oxides of early transition metals to which it gave 2 to 4 eV, HSE06 missed the measured gap, mostly an edge of absorption, by 0.4 eV on average, and was usually too wide."}, "caution": "The crystal's structure or ground state is in some doubt; see the notes after the results.", "values": {"band_gap_eV": 3.16, "gap_type": "indirect", "valence_top_at": "A", "conduction_bottom_at": "Γ", "least_direct_gap_eV": 3.24, "least_direct_gap_at": "Γ", "band_gap_with_spin_orbit_eV": 3.15}, "structure": {"cell": {"a": 6.036, "c": 7.364}, "sites": [["Ba", "1a", 0, 0, 0], ["Ba", "2d", "1/3", "2/3", 0.3155], ["Y", "2d", "1/3", "2/3", 0.8288], ["Mo", "1b", 0, 0, 0.5], ["O", "3e", 0.5, 0, 0], ["O", "6i", 0.1512, 0.8488, 0.6493]], "relaxed_in": "r²SCAN", "starting_structure": "a guess, made by putting other elements into another crystal's structure, and relaxing or resizing it with learned potentials"}, "ground_state": {"method": "r²SCAN", "program": "dft", "energy_above_hull_meV_per_atom": 9, "band_gap_eV": 2.25, "magnetic_order": "none"}, "notes_on_the_results": {"notes": ["The gap with spin–orbit coupling is HSE06's, less the 0.01 eV that the coupling takes from the gap in r²SCAN on this structure.", "The remaining notes are on the crystal's structure and ground state.", "The crystal lies 9 meV per atom above another structure of this formula, one built by analogy with a form of Ba₃Er₂MoO₉, in space group C2/c."]}, "run_times": {"this_property": ["HSE06 single point with band energies (15 atoms, 36 k-points, bands at 3 k-points): 26 s on 16 vCPUs (AMD EPYC).", "r²SCAN+SOC single point with band energies (15 atoms, 36 k-points, with a search for the band edges over many further k-points): 12 s on 16 vCPUs (AMD EPYC).", "Together these used 10 vCPU-minutes.", "Of these, the runs added for a study of the band edges with spin–orbit coupling (methods run: r²SCAN+SOC) used 3.2 vCPU-minutes.", "A calculation may also rest on runs that weren't added for it."]}}